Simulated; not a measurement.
{"material": "Cmcm Ta₃N₅(001) on P2₁/c Ba₂TiO₄(10-1)", "family": "junctions of semiconductors and insulators", "design": {"substrate": "Ba2TiO4", "film": "Ta3N5", "fit": 1}, "method": "One abrupt interface between two stoichiometric slabs in vacuum, at 0 K, with the film strained to the substrate. Indices are on the axes of each space group's standard setting. Each crystal was relaxed beforehand in r²SCAN+rVV10 in VASP. The learned potential PET-MAD ranked its faces and endings, and with D3 chose the arrangement, and but for magnetic metals and some other magnets set the film's thinning and inner displacements and each slab's far face, which DFT holds as they are. r²SCAN+rVV10 in our DFT code (PAW, 480 eV, dipole correction) relaxed up to 6 Å on each side of the interface, and the same atoms of each slab alone, for up to three pairs of endings. The values are those of the pair with the highest work of separation less the cost of its two cuts, which is the potential's less what the bare slabs gain in DFT. Band edges are those of the unstrained bulk crystals in HSE06, plus any spin–orbit shift from r²SCAN in VASP, lined up by the atoms' potentials in each slab's middle, and followed to the interface along any field there.", "check_against_measurements": {"summary": "The valence offsets were compared with published measurements on 103 pairs, whatever face was measured, and the conduction offsets on 40, many of them derived from measured gaps. They were 0.91 and 0.93 eV off (root mean square). Half of the valence offsets were within 0.38 eV, but 19 missed by over 1 eV, and the worst by 3.9 eV. Sorted afterwards, those with a face that is said to be made neutral by a partly filled plane, or with a warning of a field, did no better than predicting no change, and those with a gap of over 6 eV were about 1.2 eV off. The work and the dipole are unchecked. About a fifth of the library was added after this comparison: most of its magnets, ordered alloys and semimetals, every crystal of over 24 atoms, and those with Pr, Nd or a noble gas.", "properties": {"valence offset": {"bar": "missed, with a mean error in a change of 0.92 eV, against a bar of 0.35 and 1.76 for predicting no change", "least_change_taken_as_resolved": "0.95 eV"}, "conduction offset": {"bar": "missed, with a mean error in a change of 0.70 eV, against a bar of 0.35 and 1.42 for predicting no change", "least_change_taken_as_resolved": "0.95 eV"}}}, "known_limit": "Our DFT code often warns that a k-mesh, which is shifted off Γ, lacks the crystal's symmetry. For 107 bulk crystals with that warning, the HSE06 gaps were within 0.1 eV of VASP's. Its effect on the slabs is untested.", "warnings": ["Only those faces of Ba₂TiO₄ that have small cells were tried, so it may have one of lower energy.", "Nothing tests how far the two crystals would react in time, or whether this interface could be grown. Other faces, endings or oxygen contents can give very different values."], "caution": "Some of these results are doubtful; see the notes after them.", "substrate": {"formula": "Ba2TiO4", "space_group": "P2_1/c", "lattice_lengths_A": [6.095, 7.654, 11.82], "face": "(10-1)", "cells_in_the_ending": 1, "outer_planes_before_relaxing": "O₂, O₂ at 1.2 Å, Ba₄Ti₂ at 1.5 Å, O₂ at 1.8 Å (the cut goes through a plane of O₄, and leaves it partly filled, with O₂)", "on_the_relaxed_bare_face": "each element's outermost atom lies at a depth of 0.0 Å for O, 0.5 Å for Ba and 1.2 Å for Ti", "hse06_gap_eV": 5.76, "r2scan_rvv10_gap_without_spin_orbit_coupling_eV": 4.77, "spin_orbit_coupling_included": true, "bare_ionisation_energy_eV": 6.06, "bare_electron_affinity_eV": 0.3}, "film": {"formula": "Ta3N5", "space_group": "Cmcm", "lattice_lengths_A": [3.874, 10.24, 10.272], "face": "(001)", "cells_in_the_ending": 1, "outer_planes_before_relaxing": "TaN, N at 0.6 Å, TaN at 2.0 Å", "on_the_relaxed_bare_face": "each element's outermost atom lies at a depth of 0.0 Å for N and 0.3 Å for Ta", "note": "The lattice lengths are the unstrained crystal's, and the bare levels the strained film's.", "hse06_gap_eV": 2.24, "r2scan_rvv10_gap_without_spin_orbit_coupling_eV": 1.58, "spin_orbit_coupling_included": true, "bare_ionisation_energy_eV": 5.57, "bare_electron_affinity_eV": 3.34}, "fit": "4 cells of Ta₃N₅(001) on 1 of Ba₂TiO₄(10-1), with [100] along [010], in 80.3 Å² and 244 atoms; the film is strained by +2.5% and −1.2% in the plane and −0.3% along its normal", "values": {"valence_offset_eV": 0.95, "conduction_offset_eV": -2.58, "work_of_separation_J_per_m2": 1.79, "shortest_distance_across_A": 1.93, "interface_dipole_eV": 0.47, "alignment": "straddling (type I), with the lower conduction edge in Ta₃N₅ and the higher valence edge in Ta₃N₅"}, "standard_errors": {}, "definitions": {"valence_offset_eV": "The film's valence edge less the substrate's.", "conduction_offset_eV": "The film's conduction edge less the substrate's.", "work_of_separation_J_per_m2": "The energy to part the interface into two relaxed slabs, with the film still strained.", "shortest_distance_across_A": "The shortest distance between an atom of the substrate and one of the film.", "interface_dipole_eV": "How far joining raises the film's levels against the substrate's, from where a common vacuum level puts them."}, "search": ["the learned potential PET-MAD, with D3's dispersion, relaxed 32 placings, and has a work of separation of 1.78 J/m² for this one", "Ba₂TiO₄ ends, before relaxing and in one cell of its face, in O₂, O₂ at 1.2 Å, Ba₄Ti₂ at 1.5 Å, O₂ at 1.8 Å (the cut goes through a plane of O₄, and leaves it partly filled, with O₂)", "Ta₃N₅ ends, before relaxing and in one cell of its face, in TaN, N at 0.6 Å, TaN at 2.0 Å"], "other_endings": [], "bonding": "shortest distance across 1.93 Å (Ta–O, the film's atom first); contacts within 1.17 times their covalent radii and 0.7 Å of both atoms' shortest: Ta–O 3.7 per nm² at 1.93–1.94 Å, N–Ti 1.2 per nm² at 2.45 Å, N–Ba 12.4 per nm² at 2.83–3.30 Å", "structure": {"cell_A": [[7.654, 0.0, 0.0], [0.0, 10.497, 0.0], [0.0, 0.0, 57.6]], "symbols": "O O O O Ba Ba Ti Ti Ba Ba O O O O O O O O Ba Ba Ti Ti Ba Ba O O O O O O O O Ba Ba Ti Ti Ba Ba O O O O O O O O Ba Ba Ti Ti Ba Ba O O O O O O O O Ba Ba Ti Ti Ba Ba O O O O O O O O Ba Ba Ti Ti Ba Ba O O O O Ta N N Ta N N N Ta Ta N N Ta N N N Ta Ta N N Ta N N N Ta Ta N N Ta N N N Ta Ta N N Ta N N N Ta Ta N N Ta N N N Ta Ta N N Ta N N N Ta Ta N N Ta N N N Ta Ta N N Ta N N N Ta Ta N N Ta N N N Ta Ta N N Ta N N N Ta Ta N N Ta N N N Ta Ta N N Ta N N N Ta Ta N N Ta N N N Ta Ta N N Ta N N N Ta Ta N N Ta N N N Ta Ta N N Ta N N N Ta Ta N N Ta N N N Ta Ta N N Ta N N N Ta Ta N N Ta N N N Ta", "substrate_atoms": 84, "positions_from_the_learned_potential_A": [[0.94, 0.41, 7.21], [4.83, 2.4, 7.32], [5.27, 5.27, 8.33], [3.7, 9.78, 7.93], [3.8, 7.31, 8.62], [6.05, 0.28, 8.15], [5.72, 3.52, 8.41], [1.97, 10.09, 8.42], [2.19, 2.6, 7.69], [0.02, 6.22, 8.86], [7.55, 3.46, 8.37], [1.31, 8.5, 8.99], [1.93, 0.83, 9.79], [5.3, 2.92, 10.08], [2.4, 5.77, 10.05], [5.89, 7.61, 10.11], [6.22, 10.44, 10.96], [7.56, 5.06, 11.27], [0.02, 2.29, 11.25], [4.98, 5.15, 11.42], [5.53, 8.81, 11.43], [1.67, 5.25, 11.62], [1.2, 8.9, 11.62], [3.81, 1.31, 11.63], [3.76, 8.92, 11.63], [2.44, 3.67, 12.06], [2.03, 6.48, 12.92], [6.31, 8.31, 13.01], [1.34, 0.73, 13.05], [5.62, 2.57, 13.15], [5.21, 5.36, 14.09], [3.91, 0.06, 14.35], [3.83, 7.77, 14.41], [6.45, 0.15, 14.45], [5.97, 3.74, 14.49], [2.14, 0.24, 14.61], [2.62, 3.82, 14.65], [0.0, 6.7, 14.7], [0.08, 3.91, 14.76], [1.38, 9.12, 15.02], [1.79, 1.41, 15.96], [5.17, 3.25, 16.06], [2.49, 6.16, 16.09], [5.86, 8.0, 16.19], [6.27, 0.29, 17.13], [7.57, 5.49, 17.39], [7.65, 2.7, 17.45], [5.03, 5.58, 17.49], [5.51, 9.17, 17.53], [1.69, 5.67, 17.66], [1.21, 9.25, 17.7], [3.82, 1.64, 17.74], [3.74, 9.34, 17.8], [2.44, 4.05, 18.06], [2.03, 6.84, 19.0], [6.31, 8.68, 19.1], [1.34, 1.09, 19.13], [5.62, 2.93, 19.23], [5.41, 5.73, 20.08], [3.9, 0.31, 20.39], [3.87, 7.84, 20.55], [6.38, 0.52, 20.62], [5.71, 4.05, 20.72], [2.15, 0.44, 20.66], [2.21, 3.65, 20.61], [7.64, 7.0, 20.73], [7.35, 4.0, 21.5], [1.49, 9.28, 20.89], [1.76, 1.41, 22.19], [4.43, 3.69, 21.94], [2.22, 5.88, 21.5], [6.13, 9.1, 22.91], [5.85, 1.35, 23.09], [0.64, 7.05, 23.39], [0.08, 2.82, 23.94], [5.86, 6.93, 24.54], [5.88, 10.38, 24.07], [2.19, 6.2, 23.23], [1.81, 9.39, 23.52], [3.8, 2.57, 24.11], [4.0, 10.36, 24.57], [2.11, 4.69, 24.4], [3.53, 7.36, 23.37], [0.01, 0.17, 24.74], [0.09, 10.32, 50.1], [2.0, 0.43, 50.39], [2.0, 3.29, 49.66], [2.01, 1.7, 48.58], [0.09, 0.92, 48.46], [2.01, 3.1, 47.05], [2.01, 0.37, 46.66], [0.09, 10.22, 46.45], [2.01, 2.18, 45.26], [0.09, 1.53, 45.11], [0.09, 9.31, 44.65], [0.09, 0.37, 43.31], [2.01, 1.08, 43.31], [0.09, 9.3, 41.96], [0.09, 1.53, 41.5], [2.01, 2.18, 41.35], [0.09, 10.2, 40.13], [2.01, 0.35, 39.99], [2.01, 3.08, 39.53], [2.01, 1.51, 38.19], [0.09, 0.8, 38.18], [2.01, 3.08, 36.84], [2.01, 0.35, 36.38], [0.09, 10.2, 36.23], [2.01, 2.18, 35.02], [0.09, 1.53, 34.87], [0.09, 9.31, 34.41], [0.09, 0.37, 33.06], [2.01, 1.08, 33.06], [0.09, 9.3, 31.72], [0.09, 1.53, 31.26], [2.01, 2.18, 31.11], [0.09, 10.21, 29.93], [2.0, 0.34, 29.81], [2.01, 3.07, 29.28], [2.01, 1.47, 27.89], [0.08, 0.8, 28.03], [1.98, 2.82, 26.46], [2.01, 10.4, 26.49], [0.12, 9.88, 26.51], [5.83, 5.07, 50.1], [0.09, 5.67, 50.39], [0.09, 8.54, 49.66], [0.09, 6.94, 48.58], [5.83, 6.17, 48.46], [0.09, 8.35, 47.05], [0.09, 5.62, 46.66], [5.83, 4.97, 46.45], [0.09, 7.43, 45.26], [5.83, 6.78, 45.11], [5.83, 4.06, 44.65], [5.83, 5.62, 43.31], [0.09, 6.33, 43.31], [5.83, 4.06, 41.96], [5.83, 6.78, 41.5], [0.09, 7.43, 41.35], [5.83, 4.95, 40.13], [0.09, 5.6, 39.99], [0.09, 8.32, 39.53], [0.09, 6.76, 38.19], [5.83, 6.05, 38.18], [0.09, 8.32, 36.84], [0.09, 5.6, 36.38], [5.83, 4.95, 36.23], [0.09, 7.43, 35.02], [5.83, 6.78, 34.87], [5.83, 4.06, 34.41], [5.83, 5.62, 33.06], [0.09, 6.33, 33.06], [5.83, 4.06, 31.72], [5.83, 6.78, 31.26], [0.09, 7.43, 31.11], [5.84, 5.07, 29.97], [0.12, 5.62, 29.82], [0.1, 8.36, 29.25], [0.1, 6.76, 27.85], [5.84, 6.23, 28.16], [0.1, 7.99, 26.37], [7.57, 5.04, 26.43], [5.84, 4.3, 27.08], [3.92, 10.32, 50.1], [5.83, 0.43, 50.39], [5.83, 3.29, 49.66], [5.83, 1.7, 48.58], [3.92, 0.92, 48.46], [5.83, 3.1, 47.05], [5.83, 0.37, 46.66], [3.92, 10.22, 46.45], [5.83, 2.18, 45.26], [3.92, 1.53, 45.11], [3.92, 9.31, 44.65], [3.92, 0.37, 43.31], [5.83, 1.08, 43.31], [3.92, 9.3, 41.96], [3.92, 1.53, 41.5], [5.83, 2.18, 41.35], [3.92, 10.2, 40.13], [5.83, 0.35, 39.99], [5.83, 3.08, 39.53], [5.83, 1.51, 38.19], [3.92, 0.8, 38.18], [5.83, 3.08, 36.84], [5.83, 0.35, 36.38], [3.92, 10.2, 36.23], [5.83, 2.18, 35.02], [3.92, 1.53, 34.87], [3.92, 9.31, 34.41], [3.92, 0.37, 33.06], [5.83, 1.08, 33.06], [3.92, 9.3, 31.72], [3.92, 1.53, 31.26], [5.83, 2.18, 31.11], [3.92, 10.2, 29.92], [5.83, 0.45, 29.79], [5.84, 3.28, 28.93], [5.81, 1.4, 27.75], [3.91, 0.78, 28.0], [5.82, 2.59, 26.2], [5.81, 10.28, 26.46], [3.88, 9.82, 26.43], [2.0, 5.07, 50.1], [3.92, 5.67, 50.39], [3.92, 8.54, 49.66], [3.92, 6.94, 48.58], [2.0, 6.17, 48.46], [3.92, 8.35, 47.05], [3.92, 5.62, 46.66], [2.01, 4.97, 46.45], [3.92, 7.43, 45.26], [2.01, 6.78, 45.11], [2.01, 4.06, 44.65], [2.01, 5.62, 43.31], [3.92, 6.33, 43.31], [2.01, 4.06, 41.96], [2.01, 6.78, 41.5], [3.92, 7.43, 41.35], [2.01, 4.95, 40.13], [3.92, 5.6, 39.99], [3.92, 8.32, 39.53], [3.92, 6.76, 38.19], [2.01, 6.05, 38.18], [3.92, 8.32, 36.84], [3.92, 5.6, 36.38], [2.01, 4.95, 36.23], [3.92, 7.43, 35.02], [2.01, 6.78, 34.87], [2.01, 4.06, 34.41], [2.01, 5.62, 33.06], [3.92, 6.33, 33.06], [2.01, 4.06, 31.72], [2.01, 6.78, 31.26], [3.92, 7.43, 31.11], [2.01, 4.95, 29.92], [3.9, 5.61, 29.82], [3.91, 8.35, 29.26], [3.92, 6.72, 27.87], [2.0, 5.99, 27.93], [3.91, 7.95, 26.4], [4.09, 5.02, 26.5], [2.0, 4.67, 26.34]], "relaxed_positions_A": [[0.94, 0.41, 7.21], [4.83, 2.4, 7.32], [5.27, 5.27, 8.33], [3.7, 9.78, 7.93], [3.8, 7.31, 8.62], [6.05, 0.28, 8.15], [5.72, 3.52, 8.41], [1.97, 10.09, 8.42], [2.19, 2.6, 7.69], [0.02, 6.22, 8.86], [7.55, 3.46, 8.37], [1.31, 8.5, 8.99], [1.93, 0.83, 9.79], [5.3, 2.92, 10.08], [2.4, 5.77, 10.05], [5.89, 7.61, 10.11], [6.22, 10.44, 10.96], [7.56, 5.06, 11.27], [0.02, 2.29, 11.25], [4.98, 5.15, 11.42], [5.53, 8.81, 11.43], [1.67, 5.25, 11.62], [1.2, 8.9, 11.62], [3.81, 1.31, 11.63], [3.76, 8.92, 11.63], [2.44, 3.67, 12.06], [2.03, 6.48, 12.92], [6.31, 8.31, 13.01], [1.34, 0.73, 13.05], [5.62, 2.57, 13.15], [5.21, 5.36, 14.09], [3.91, 0.06, 14.35], [3.83, 7.77, 14.41], [6.45, 0.15, 14.45], [5.97, 3.74, 14.49], [2.14, 0.24, 14.61], [2.62, 3.82, 14.65], [0.0, 6.7, 14.7], [0.08, 3.91, 14.76], [1.38, 9.12, 15.02], [1.79, 1.41, 15.96], [5.17, 3.25, 16.06], [2.49, 6.16, 16.09], [5.86, 8.0, 16.19], [6.27, 0.29, 17.13], [7.57, 5.49, 17.39], [7.65, 2.7, 17.45], [5.03, 5.58, 17.49], [5.51, 9.17, 17.53], [1.69, 5.67, 17.66], [1.21, 9.25, 17.7], [3.82, 1.64, 17.74], [3.74, 9.34, 17.8], [2.44, 4.05, 18.06], [2.03, 6.84, 19.0], [6.31, 8.68, 19.1], [1.34, 1.09, 19.13], [5.62, 2.93, 19.23], [5.4, 5.73, 20.08], [3.89, 0.34, 20.41], [3.87, 7.86, 20.53], [6.39, 0.51, 20.6], [5.73, 4.05, 20.71], [2.14, 0.45, 20.67], [2.26, 3.65, 20.59], [7.66, 6.99, 20.7], [7.39, 4.02, 21.45], [1.5, 9.28, 20.89], [1.74, 1.42, 22.21], [4.49, 3.71, 21.98], [2.26, 5.87, 21.49], [6.19, 9.1, 22.9], [5.86, 1.32, 23.08], [0.65, 7.02, 23.35], [0.04, 2.86, 23.89], [5.87, 6.92, 24.48], [5.9, 10.37, 24.07], [2.22, 6.19, 23.2], [1.77, 9.38, 23.53], [3.75, 2.49, 24.05], [4.02, 10.31, 24.58], [2.12, 4.67, 24.38], [3.54, 7.39, 23.33], [0.01, 0.18, 24.78], [0.09, 10.33, 50.08], [2.01, 0.43, 50.37], [2.01, 3.3, 49.64], [2.01, 1.7, 48.55], [0.09, 0.93, 48.44], [2.01, 3.11, 47.03], [2.01, 0.38, 46.64], [0.1, 10.22, 46.43], [2.01, 2.19, 45.23], [0.09, 1.54, 45.09], [0.09, 9.31, 44.63], [0.09, 0.38, 43.28], [2.01, 1.09, 43.28], [0.09, 9.31, 41.94], [0.09, 1.54, 41.48], [2.01, 2.19, 41.33], [0.09, 10.2, 40.11], [2.01, 0.36, 39.97], [2.01, 3.08, 39.51], [2.01, 1.52, 38.16], [0.09, 0.81, 38.16], [2.01, 3.08, 36.82], [2.01, 0.36, 36.36], [0.09, 10.2, 36.21], [2.01, 2.19, 34.99], [0.09, 1.54, 34.85], [0.09, 9.31, 34.39], [0.09, 0.38, 33.04], [2.01, 1.09, 33.04], [0.09, 9.31, 31.7], [0.09, 1.54, 31.24], [2.01, 2.19, 31.09], [0.1, 10.22, 29.9], [2.01, 0.34, 29.81], [2.01, 3.07, 29.26], [2.01, 1.5, 27.87], [0.09, 0.82, 28.04], [1.98, 2.78, 26.41], [2.02, 10.37, 26.51], [0.12, 9.86, 26.54], [5.83, 5.08, 50.08], [0.09, 5.68, 50.37], [0.09, 8.54, 49.64], [0.09, 6.95, 48.55], [5.83, 6.17, 48.44], [0.09, 8.35, 47.03], [0.09, 5.63, 46.64], [5.84, 4.98, 46.43], [0.09, 7.44, 45.23], [5.83, 6.79, 45.09], [5.83, 4.06, 44.63], [5.83, 5.62, 43.28], [0.09, 6.34, 43.28], [5.83, 4.06, 41.94], [5.83, 6.79, 41.48], [0.09, 7.44, 41.33], [5.83, 4.96, 40.11], [0.09, 5.61, 39.97], [0.09, 8.33, 39.51], [0.09, 6.77, 38.16], [5.83, 6.06, 38.16], [0.09, 8.33, 36.82], [0.09, 5.61, 36.36], [5.83, 4.96, 36.21], [0.09, 7.44, 34.99], [5.83, 6.79, 34.85], [5.83, 4.06, 34.39], [5.83, 5.62, 33.04], [0.09, 6.34, 33.04], [5.83, 4.06, 31.7], [5.83, 6.79, 31.24], [0.09, 7.44, 31.09], [5.84, 5.07, 29.94], [0.12, 5.63, 29.81], [0.11, 8.36, 29.19], [0.1, 6.78, 27.82], [5.85, 6.19, 28.13], [0.08, 7.96, 26.32], [7.58, 5.02, 26.38], [5.84, 4.3, 27.03], [3.92, 10.33, 50.08], [5.83, 0.43, 50.37], [5.83, 3.3, 49.64], [5.83, 1.7, 48.55], [3.92, 0.93, 48.44], [5.84, 3.11, 47.03], [5.83, 0.38, 46.64], [3.92, 10.22, 46.43], [5.83, 2.19, 45.23], [3.92, 1.54, 45.09], [3.92, 9.31, 44.63], [3.92, 0.38, 43.28], [5.83, 1.09, 43.28], [3.92, 9.31, 41.94], [3.92, 1.54, 41.48], [5.83, 2.19, 41.33], [3.92, 10.2, 40.11], [5.83, 0.36, 39.97], [5.83, 3.08, 39.51], [5.83, 1.52, 38.16], [3.92, 0.81, 38.16], [5.83, 3.08, 36.82], [5.83, 0.36, 36.36], [3.92, 10.2, 36.21], [5.83, 2.19, 34.99], [3.92, 1.54, 34.85], [3.92, 9.31, 34.39], [3.92, 0.38, 33.04], [5.83, 1.09, 33.04], [3.92, 9.31, 31.7], [3.92, 1.54, 31.24], [5.83, 2.19, 31.09], [3.92, 10.21, 29.89], [5.83, 0.44, 29.79], [5.84, 3.27, 28.93], [5.81, 1.42, 27.77], [3.91, 0.79, 28.01], [5.81, 2.57, 26.2], [5.82, 10.25, 26.51], [3.89, 9.79, 26.44], [2.01, 5.08, 50.08], [3.92, 5.68, 50.37], [3.92, 8.54, 49.64], [3.92, 6.95, 48.55], [2.01, 6.17, 48.44], [3.92, 8.35, 47.03], [3.92, 5.63, 46.64], [2.01, 4.98, 46.43], [3.92, 7.44, 45.23], [2.01, 6.79, 45.09], [2.01, 4.06, 44.63], [2.01, 5.62, 43.28], [3.92, 6.34, 43.28], [2.01, 4.06, 41.94], [2.01, 6.79, 41.48], [3.92, 7.44, 41.33], [2.01, 4.96, 40.11], [3.92, 5.61, 39.97], [3.92, 8.33, 39.51], [3.92, 6.77, 38.16], [2.01, 6.06, 38.16], [3.92, 8.33, 36.82], [3.92, 5.61, 36.36], [2.01, 4.96, 36.21], [3.92, 7.44, 34.99], [2.01, 6.79, 34.85], [2.01, 4.06, 34.39], [2.01, 5.62, 33.04], [3.92, 6.34, 33.04], [2.01, 4.06, 31.7], [2.01, 6.79, 31.24], [3.92, 7.44, 31.09], [2.01, 4.95, 29.88], [3.9, 5.61, 29.81], [3.91, 8.34, 29.22], [3.92, 6.74, 27.84], [2.0, 5.99, 27.91], [3.94, 7.91, 26.35], [4.08, 5.0, 26.47], [1.99, 4.64, 26.3]], "largest_force_eV_per_A": 0.014}, "notes_on_the_results": {"warnings": ["Ba₂TiO₄'s bare levels, and so the dipole, are those of its partly filled plane, and may be far from a real surface's. So may the line-up, where the crystals hardly bond.", "The joined cell has rearranged, moving an atom of O in Ba₂TiO₄ by 2.3 Å and an atom of Ta in Ta₃N₅ by 1.2 Å, and another search could end elsewhere.", "Alone, the slab of Ba₂TiO₄ has rearranged, moving an atom of Ba by 1.3 Å, much as in the joined cell. Its bare levels are that slab's, and the work is measured against it."]}, "run_times": ["structure search with the learned potential PET-MAD and D3 (244 atoms): 509 s on 16 vCPUs (Intel Xeon).", "r²SCAN+rVV10 potentials and edges of a bulk crystal in our DFT code, 2 runs (16 to 28 atoms): 6 to 15 s each on 16 vCPUs (AMD EPYC).", "HSE06 band edges of a bulk crystal in our DFT code (28 atoms): 9 s on 60 vCPUs (AMD EPYC).", "HSE06 band edges of a bulk crystal in our DFT code (16 atoms): 13 s on 16 vCPUs (AMD EPYC).", "r²SCAN+rVV10 relaxation of a slab in our DFT code, 3 runs (84 to 244 atoms): 105 to 1,574 s each on 16 vCPUs (Intel Xeon).", "r²SCAN+rVV10 single point of a slab in our DFT code, 3 runs (84 to 244 atoms): 78 to 505 s each on 16 vCPUs (Intel Xeon)."]}